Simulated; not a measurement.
{"material": "Fm-3m MgSe(100) on Pnma PbBr₂(001)", "family": "junctions of semiconductors and insulators", "design": {"substrate": "PbBr2", "film": "MgSe", "fit": 1}, "method": "One abrupt interface between two stoichiometric slabs in vacuum, at 0 K, with the film strained to the substrate. Indices are on the axes of each space group's standard setting. Each crystal was relaxed beforehand in r²SCAN+rVV10 in VASP. The learned potential PET-MAD ranked its faces and endings, and with D3 chose the arrangement, and but for magnetic metals and some other magnets set the film's thinning and inner displacements and each slab's far face, which DFT holds as they are. r²SCAN+rVV10 in our DFT code (PAW, 480 eV, dipole correction) relaxed up to 6 Å on each side of the interface, and the same atoms of each slab alone, for up to three pairs of endings. The values are those of the pair with the highest work of separation less the cost of its two cuts, which is the potential's less what the bare slabs gain in DFT. Band edges are those of the unstrained bulk crystals in HSE06, plus any spin–orbit shift, lined up by the atoms' potentials in each slab's middle, and followed to the interface along any field there. The spin–orbit shifts of PbBr₂ are HSE06's own, on that build. They're how far the whole zone's edges move, against the mean potential, when the coupling is turned on. The spin–orbit shifts of MgSe are from r²SCAN in VASP.", "check_against_measurements": {"summary": "The valence offsets were compared with published measurements on 103 pairs, whatever face was measured, and the conduction offsets on 40, many of them derived from measured gaps. They were 0.91 and 0.93 eV off (root mean square). Half of the valence offsets were within 0.38 eV, but 19 missed by over 1 eV, and the worst by 3.9 eV. Sorted afterwards, those with a face that is said to be made neutral by a partly filled plane, or with a warning of a field, did no better than predicting no change, and those with a gap of over 6 eV were about 1.2 eV off. The work and the dipole are unchecked. About a fifth of the library was added after this comparison: most of its magnets, ordered alloys and semimetals, every crystal of over 24 atoms, and those with Pr, Nd or a noble gas.", "properties": {"valence offset": {"bar": "missed, with a mean error in a change of 0.92 eV, against a bar of 0.35 and 1.76 for predicting no change", "least_change_taken_as_resolved": "0.95 eV"}, "conduction offset": {"bar": "missed, with a mean error in a change of 0.70 eV, against a bar of 0.35 and 1.42 for predicting no change", "least_change_taken_as_resolved": "0.95 eV"}}}, "known_limit": "Our DFT code often warns that a k-mesh, which is shifted off Γ, lacks the crystal's symmetry. For 107 bulk crystals with that warning, the HSE06 gaps were within 0.1 eV of VASP's. Its effect on the slabs is untested.", "warnings": ["Nothing tests how far the two crystals would react in time, or whether this interface could be grown. Other faces, endings or oxygen contents can give very different values."], "caution": "Some of these results are doubtful; see the notes after them.", "substrate": {"formula": "PbBr2", "space_group": "Pnma", "lattice_lengths_A": [8.011, 4.732, 9.574], "face": "(001)", "cells_in_the_ending": 1, "outer_planes_before_relaxing": "Br, PbBr at 0.7 Å, PbBr at 2.4 Å", "on_the_relaxed_bare_face": "each element's outermost atom lies at a depth of 0.0 Å for Br and 0.9 Å for Pb", "hse06_gap_eV": 3.39, "r2scan_rvv10_gap_without_spin_orbit_coupling_eV": 3.55, "spin_orbit_coupling_included": true, "bare_ionisation_energy_eV": 6.88, "bare_electron_affinity_eV": 3.48}, "film": {"formula": "MgSe", "space_group": "Fm-3m", "lattice_lengths_A": [5.451, 5.451, 5.451], "face": "(100)", "cells_in_the_ending": 1, "outer_planes_before_relaxing": "MgSe, MgSe at 2.7 Å", "on_the_relaxed_bare_face": "each element's outermost atom lies at a depth of 0.0 Å for Se and 0.2 Å for Mg", "note": "The lattice lengths are the unstrained crystal's, and the bare levels the strained film's.", "hse06_gap_eV": 2.54, "r2scan_rvv10_gap_without_spin_orbit_coupling_eV": 2.47, "spin_orbit_coupling_included": true, "bare_ionisation_energy_eV": 5.49, "bare_electron_affinity_eV": 2.95}, "fit": "10 cells of MgSe(100) on 4 of PbBr₂(001), with [011] along [100], in 151.6 Å² and 236 atoms; the film is strained by +3.9% and −1.8% in the plane and −0.4% along its normal", "values": {"valence_offset_eV": 1.5, "conduction_offset_eV": 0.64, "work_of_separation_J_per_m2": 0.37, "shortest_distance_across_A": 2.73, "interface_dipole_eV": 0.11, "alignment": "staggered (type II), with the lower conduction edge in PbBr₂ and the higher valence edge in MgSe"}, "standard_errors": {}, "definitions": {"valence_offset_eV": "The film's valence edge less the substrate's.", "conduction_offset_eV": "The film's conduction edge less the substrate's.", "work_of_separation_J_per_m2": "The energy to part the interface into two relaxed slabs, with the film still strained.", "shortest_distance_across_A": "The shortest distance between an atom of the substrate and one of the film.", "interface_dipole_eV": "How far joining raises the film's levels against the substrate's, from where a common vacuum level puts them."}, "search": ["the learned potential PET-MAD, with D3's dispersion, relaxed 32 placings, and has a work of separation of 0.38 J/m² for this one", "PbBr₂ ends, before relaxing and in one cell of its face, in Br, PbBr at 0.7 Å, PbBr at 2.4 Å", "MgSe ends, before relaxing and in one cell of its face, in MgSe, MgSe at 2.7 Å"], "other_endings": [], "bonding": "shortest distance across 2.73 Å (Mg–Br, the film's atom first); contacts within 1.17 times their covalent radii and 0.7 Å of both atoms' shortest: Mg–Br 3.3 per nm² at 2.73–2.97 Å", "structure": {"cell_A": [[0.0, 8.011, 0.0], [-18.927, 0.0, 0.0], [0.0, 0.0, 50.4]], "symbols": "Br Pb Br Br Pb Br Br Pb Br Br Pb Br Br Pb Br Br Pb Br Br Pb Br Br Pb Br Br Pb Br Br Pb Br Br Pb Br Br Pb Br Br Pb Br Br Pb Br Br Pb Br Br Pb Br Br Pb Br Br Pb Br Br Pb Br Br Pb Br Br Pb Br Br Pb Br Br Pb Br Br Pb Br Br Pb Br Br Pb Br Br Pb Br Br Pb Br Br Pb Br Br Pb Br Br Pb Br Br Pb Br Mg Se Mg Se Mg Se Mg Se Mg Se Mg Se Mg Se Mg Se Mg Se Mg Se Mg Se Mg Se Mg Se Mg Se Mg Se Mg Se Mg Se Mg Se Mg Se Mg Se Mg Se Mg Se Mg Se Mg Se Mg Se Mg Se Mg Se Mg Se Mg Se Mg Se Mg Se Mg Se Mg Se Mg Se Mg Se Mg Se Mg Se Mg Se Mg Se Mg Se Mg Se Mg Se Mg Se Mg Se Mg Se Mg Se Mg Se Mg Se Mg Se Mg Se Mg Se Mg Se Mg Se Mg Se Mg Se Mg Se Mg Se Mg Se Mg Se Mg Se Mg Se Mg Se Mg Se Mg Se Mg Se Mg Se Mg Se Mg Se Mg Se Mg Se", "substrate_atoms": 96, "positions_from_the_learned_potential_A": [[-10.64, 7.85, 6.9], [-13.01, 6.07, 7.84], [-13.01, 2.74, 7.54], [-10.64, 4.97, 9.32], [-10.65, 1.81, 9.15], [-13.01, 7.79, 10.1], [-13.01, 3.86, 11.79], [-10.65, 5.88, 12.47], [-10.65, 1.14, 12.6], [-13.01, 6.87, 14.09], [-13.01, 2.13, 14.22], [-10.65, 4.15, 14.9], [-10.65, 0.14, 16.58], [-13.01, 6.14, 17.26], [-13.01, 2.87, 17.38], [-10.65, 5.14, 18.88], [-10.65, 1.88, 19.0], [-12.97, 7.85, 19.67], [-12.99, 3.74, 21.3], [-10.84, 5.67, 21.96], [-10.55, 0.86, 22.23], [-13.12, 6.72, 23.78], [-13.04, 1.78, 23.82], [-10.91, 3.84, 24.43], [-5.91, 7.85, 6.9], [-8.28, 6.07, 7.84], [-8.28, 2.74, 7.54], [-5.91, 4.97, 9.32], [-5.92, 1.81, 9.15], [-8.28, 7.79, 10.1], [-8.28, 3.86, 11.79], [-5.91, 5.88, 12.47], [-5.91, 1.14, 12.6], [-8.28, 6.87, 14.09], [-8.28, 2.13, 14.22], [-5.91, 4.15, 14.9], [-5.91, 0.14, 16.58], [-8.28, 6.14, 17.26], [-8.28, 2.87, 17.38], [-5.91, 5.14, 18.88], [-5.91, 1.88, 19.0], [-8.28, 7.89, 19.65], [-8.39, 3.96, 21.52], [-5.91, 5.95, 22.34], [-5.89, 1.1, 22.13], [-8.0, 6.96, 24.3], [-8.35, 1.9, 23.88], [-5.95, 3.89, 24.35], [-1.18, 7.85, 6.9], [-3.54, 6.07, 7.84], [-3.55, 2.74, 7.54], [-1.18, 4.97, 9.32], [-1.19, 1.81, 9.15], [-3.55, 7.79, 10.1], [-3.55, 3.86, 11.79], [-1.18, 5.88, 12.47], [-1.18, 1.14, 12.6], [-3.55, 6.87, 14.09], [-3.55, 2.13, 14.22], [-1.18, 4.15, 14.9], [-1.18, 0.14, 16.58], [-3.55, 6.14, 17.26], [-3.55, 2.87, 17.38], [-1.18, 5.14, 18.88], [-1.18, 1.88, 19.0], [-3.54, 7.89, 19.65], [-3.44, 3.97, 21.56], [-1.0, 5.69, 22.0], [-1.27, 0.89, 22.24], [-3.77, 6.94, 24.27], [-3.51, 1.89, 23.88], [-0.88, 3.84, 24.43], [-15.37, 7.85, 6.9], [-17.74, 6.07, 7.84], [-17.75, 2.74, 7.54], [-15.37, 4.97, 9.32], [-15.38, 1.81, 9.15], [-17.74, 7.79, 10.1], [-17.74, 3.86, 11.79], [-15.38, 5.88, 12.47], [-15.38, 1.14, 12.6], [-17.74, 6.87, 14.09], [-17.74, 2.13, 14.22], [-15.38, 4.15, 14.9], [-15.38, 0.14, 16.58], [-17.74, 6.14, 17.26], [-17.74, 2.87, 17.38], [-15.38, 5.14, 18.88], [-15.38, 1.88, 19.0], [-17.78, 7.85, 19.68], [-17.75, 3.76, 21.32], [-15.38, 5.86, 22.04], [-15.37, 0.95, 22.03], [-17.63, 6.72, 23.78], [-17.68, 1.79, 23.82], [-15.35, 3.76, 24.39], [-11.5, 7.55, 43.29], [-13.39, 1.54, 43.5], [-13.39, 1.55, 40.78], [-11.5, 7.55, 40.68], [-11.5, 7.55, 38.0], [-13.39, 1.54, 38.0], [-13.39, 1.54, 35.29], [-11.5, 7.55, 35.29], [-11.5, 7.55, 32.58], [-13.39, 1.54, 32.58], [-13.39, 1.56, 29.85], [-11.51, 7.59, 29.89], [-15.29, 7.48, 27.26], [-13.36, 1.48, 26.91], [-7.72, 7.55, 43.29], [-9.61, 1.54, 43.5], [-9.61, 1.55, 40.78], [-7.72, 7.55, 40.68], [-7.72, 7.55, 38.0], [-9.61, 1.54, 38.0], [-9.61, 1.54, 35.29], [-7.72, 7.55, 35.29], [-7.72, 7.55, 32.58], [-9.61, 1.54, 32.58], [-9.58, 1.54, 29.83], [-7.73, 7.59, 29.89], [-11.48, 7.49, 27.29], [-9.55, 1.53, 26.98], [-3.93, 7.55, 43.29], [-5.82, 1.54, 43.5], [-5.82, 1.55, 40.78], [-3.93, 7.55, 40.68], [-3.93, 7.55, 38.0], [-5.82, 1.54, 38.0], [-5.82, 1.54, 35.29], [-3.93, 7.55, 35.29], [-3.93, 7.55, 32.58], [-5.82, 1.54, 32.58], [-5.82, 1.51, 29.82], [-3.92, 7.58, 29.9], [-7.7, 7.49, 27.15], [-5.82, 1.53, 27.06], [-0.14, 7.55, 43.29], [-2.04, 1.54, 43.5], [-2.04, 1.55, 40.78], [-0.15, 7.55, 40.68], [-0.15, 7.55, 38.0], [-2.04, 1.54, 38.0], [-2.04, 1.54, 35.29], [-0.15, 7.55, 35.29], [-0.15, 7.55, 32.58], [-2.04, 1.54, 32.58], [-2.06, 1.54, 29.83], [-0.14, 7.59, 29.9], [-3.95, 7.49, 27.18], [-2.1, 1.52, 27.0], [-15.29, 7.55, 43.29], [-17.18, 1.54, 43.5], [-17.18, 1.55, 40.78], [-15.29, 7.55, 40.68], [-15.29, 7.55, 38.0], [-17.18, 1.54, 38.0], [-17.18, 1.54, 35.29], [-15.29, 7.55, 35.29], [-15.29, 7.55, 32.58], [-17.18, 1.54, 32.58], [-17.2, 1.56, 29.84], [-15.29, 7.59, 29.87], [-0.18, 7.5, 27.3], [-17.23, 1.49, 26.91], [-11.5, 3.54, 43.29], [-13.39, 5.54, 43.5], [-13.39, 5.55, 40.78], [-11.5, 3.54, 40.68], [-11.5, 3.55, 38.0], [-13.39, 5.55, 38.0], [-13.39, 5.55, 35.29], [-11.5, 3.55, 35.29], [-11.5, 3.55, 32.58], [-13.39, 5.55, 32.58], [-13.38, 5.53, 29.83], [-11.5, 3.5, 29.84], [-15.3, 3.63, 27.11], [-13.38, 5.55, 27.19], [-7.72, 3.54, 43.29], [-9.61, 5.54, 43.5], [-9.61, 5.55, 40.78], [-7.72, 3.54, 40.68], [-7.72, 3.55, 38.0], [-9.61, 5.55, 38.0], [-9.61, 5.55, 35.29], [-7.72, 3.55, 35.29], [-7.72, 3.55, 32.58], [-9.61, 5.55, 32.58], [-9.59, 5.56, 29.87], [-7.72, 3.51, 29.93], [-11.42, 3.62, 27.15], [-9.58, 5.56, 27.25], [-3.93, 3.54, 43.29], [-5.82, 5.54, 43.5], [-5.82, 5.55, 40.78], [-3.93, 3.54, 40.68], [-3.93, 3.55, 38.0], [-5.82, 5.55, 38.0], [-5.82, 5.55, 35.29], [-3.93, 3.55, 35.29], [-3.93, 3.55, 32.58], [-5.82, 5.55, 32.58], [-5.82, 5.6, 29.91], [-3.93, 3.51, 29.94], [-7.64, 3.6, 27.34], [-5.82, 5.56, 27.33], [-0.14, 3.54, 43.29], [-2.04, 5.54, 43.5], [-2.04, 5.55, 40.78], [-0.15, 3.54, 40.68], [-0.15, 3.55, 38.0], [-2.04, 5.55, 38.0], [-2.04, 5.55, 35.29], [-0.15, 3.55, 35.29], [-0.15, 3.55, 32.58], [-2.04, 5.55, 32.58], [-2.06, 5.56, 29.87], [-0.15, 3.5, 29.84], [-3.99, 3.59, 27.36], [-2.08, 5.57, 27.26], [-15.29, 3.54, 43.29], [-17.18, 5.54, 43.5], [-17.18, 5.55, 40.78], [-15.29, 3.54, 40.68], [-15.29, 3.55, 38.0], [-17.18, 5.55, 38.0], [-17.18, 5.55, 35.29], [-15.29, 3.55, 35.29], [-15.29, 3.55, 32.58], [-17.18, 5.55, 32.58], [-17.19, 5.53, 29.83], [-15.29, 3.49, 29.81], [-0.24, 3.62, 27.15], [-17.21, 5.56, 27.19]], "relaxed_positions_A": [[-10.64, 7.85, 6.9], [-13.01, 6.07, 7.84], [-13.01, 2.74, 7.54], [-10.64, 4.97, 9.32], [-10.65, 1.81, 9.15], [-13.01, 7.79, 10.1], [-13.01, 3.86, 11.79], [-10.65, 5.88, 12.47], [-10.65, 1.14, 12.6], [-13.01, 6.87, 14.09], [-13.01, 2.13, 14.22], [-10.65, 4.15, 14.9], [-10.65, 0.14, 16.58], [-13.01, 6.14, 17.26], [-13.01, 2.87, 17.38], [-10.65, 5.14, 18.88], [-10.65, 1.88, 19.0], [-12.97, 7.85, 19.67], [-12.99, 3.74, 21.3], [-10.84, 5.67, 21.96], [-10.55, 0.86, 22.23], [-13.12, 6.72, 23.78], [-13.04, 1.78, 23.82], [-10.91, 3.84, 24.43], [-5.91, 7.85, 6.9], [-8.28, 6.07, 7.84], [-8.28, 2.74, 7.54], [-5.91, 4.97, 9.32], [-5.92, 1.81, 9.15], [-8.28, 7.79, 10.1], [-8.28, 3.86, 11.79], [-5.91, 5.88, 12.47], [-5.91, 1.14, 12.6], [-8.28, 6.87, 14.09], [-8.28, 2.13, 14.22], [-5.91, 4.15, 14.9], [-5.91, 0.14, 16.58], [-8.28, 6.14, 17.26], [-8.28, 2.87, 17.38], [-5.91, 5.14, 18.88], [-5.91, 1.88, 19.0], [-8.28, 7.89, 19.65], [-8.39, 3.96, 21.52], [-5.91, 5.95, 22.34], [-5.89, 1.1, 22.13], [-8.0, 6.96, 24.3], [-8.35, 1.9, 23.88], [-5.95, 3.89, 24.35], [-1.18, 7.85, 6.9], [-3.54, 6.07, 7.84], [-3.55, 2.74, 7.54], [-1.18, 4.97, 9.32], [-1.19, 1.81, 9.15], [-3.55, 7.79, 10.1], [-3.55, 3.86, 11.79], [-1.18, 5.88, 12.47], [-1.18, 1.14, 12.6], [-3.55, 6.87, 14.09], [-3.55, 2.13, 14.22], [-1.18, 4.15, 14.9], [-1.18, 0.14, 16.58], [-3.55, 6.14, 17.26], [-3.55, 2.87, 17.38], [-1.18, 5.14, 18.88], [-1.18, 1.88, 19.0], [-3.54, 7.89, 19.65], [-3.44, 3.97, 21.56], [-1.0, 5.69, 22.0], [-1.27, 0.89, 22.24], [-3.77, 6.94, 24.27], [-3.51, 1.89, 23.88], [-0.88, 3.84, 24.43], [-15.37, 7.85, 6.9], [-17.74, 6.07, 7.84], [-17.75, 2.74, 7.54], [-15.37, 4.97, 9.32], [-15.38, 1.81, 9.15], [-17.74, 7.79, 10.1], [-17.74, 3.86, 11.79], [-15.38, 5.88, 12.47], [-15.38, 1.14, 12.6], [-17.74, 6.87, 14.09], [-17.74, 2.13, 14.22], [-15.38, 4.15, 14.9], [-15.38, 0.14, 16.58], [-17.74, 6.14, 17.26], [-17.74, 2.87, 17.38], [-15.38, 5.14, 18.88], [-15.38, 1.88, 19.0], [-17.78, 7.85, 19.68], [-17.75, 3.76, 21.32], [-15.38, 5.86, 22.04], [-15.37, 0.95, 22.03], [-17.63, 6.72, 23.78], [-17.68, 1.79, 23.82], [-15.35, 3.76, 24.39], [-11.5, 7.55, 43.29], [-13.39, 1.54, 43.5], [-13.39, 1.55, 40.78], [-11.5, 7.55, 40.68], [-11.5, 7.55, 38.0], [-13.39, 1.54, 38.0], [-13.39, 1.54, 35.29], [-11.5, 7.55, 35.29], [-11.5, 7.55, 32.58], [-13.39, 1.54, 32.58], [-13.39, 1.56, 29.85], [-11.51, 7.59, 29.89], [-15.29, 7.48, 27.26], [-13.36, 1.48, 26.91], [-7.72, 7.55, 43.29], [-9.61, 1.54, 43.5], [-9.61, 1.55, 40.78], [-7.72, 7.55, 40.68], [-7.72, 7.55, 38.0], [-9.61, 1.54, 38.0], [-9.61, 1.54, 35.29], [-7.72, 7.55, 35.29], [-7.72, 7.55, 32.58], [-9.61, 1.54, 32.58], [-9.58, 1.54, 29.83], [-7.73, 7.59, 29.89], [-11.48, 7.49, 27.29], [-9.55, 1.53, 26.98], [-3.93, 7.55, 43.29], [-5.82, 1.54, 43.5], [-5.82, 1.55, 40.78], [-3.93, 7.55, 40.68], [-3.93, 7.55, 38.0], [-5.82, 1.54, 38.0], [-5.82, 1.54, 35.29], [-3.93, 7.55, 35.29], [-3.93, 7.55, 32.58], [-5.82, 1.54, 32.58], [-5.82, 1.51, 29.82], [-3.92, 7.58, 29.9], [-7.7, 7.49, 27.15], [-5.82, 1.53, 27.06], [-0.14, 7.55, 43.29], [-2.04, 1.54, 43.5], [-2.04, 1.55, 40.78], [-0.15, 7.55, 40.68], [-0.15, 7.55, 38.0], [-2.04, 1.54, 38.0], [-2.04, 1.54, 35.29], [-0.15, 7.55, 35.29], [-0.15, 7.55, 32.58], [-2.04, 1.54, 32.58], [-2.06, 1.54, 29.83], [-0.14, 7.59, 29.9], [-3.95, 7.49, 27.18], [-2.1, 1.52, 27.0], [-15.29, 7.55, 43.29], [-17.18, 1.54, 43.5], [-17.18, 1.55, 40.78], [-15.29, 7.55, 40.68], [-15.29, 7.55, 38.0], [-17.18, 1.54, 38.0], [-17.18, 1.54, 35.29], [-15.29, 7.55, 35.29], [-15.29, 7.55, 32.58], [-17.18, 1.54, 32.58], [-17.2, 1.56, 29.84], [-15.29, 7.59, 29.87], [-0.18, 7.5, 27.3], [-17.23, 1.49, 26.91], [-11.5, 3.54, 43.29], [-13.39, 5.54, 43.5], [-13.39, 5.55, 40.78], [-11.5, 3.54, 40.68], [-11.5, 3.55, 38.0], [-13.39, 5.55, 38.0], [-13.39, 5.55, 35.29], [-11.5, 3.55, 35.29], [-11.5, 3.55, 32.58], [-13.39, 5.55, 32.58], [-13.38, 5.53, 29.83], [-11.5, 3.5, 29.84], [-15.3, 3.63, 27.11], [-13.38, 5.55, 27.19], [-7.72, 3.54, 43.29], [-9.61, 5.54, 43.5], [-9.61, 5.55, 40.78], [-7.72, 3.54, 40.68], [-7.72, 3.55, 38.0], [-9.61, 5.55, 38.0], [-9.61, 5.55, 35.29], [-7.72, 3.55, 35.29], [-7.72, 3.55, 32.58], [-9.61, 5.55, 32.58], [-9.59, 5.56, 29.87], [-7.72, 3.51, 29.93], [-11.42, 3.62, 27.15], [-9.58, 5.56, 27.25], [-3.93, 3.54, 43.29], [-5.82, 5.54, 43.5], [-5.82, 5.55, 40.78], [-3.93, 3.54, 40.68], [-3.93, 3.55, 38.0], [-5.82, 5.55, 38.0], [-5.82, 5.55, 35.29], [-3.93, 3.55, 35.29], [-3.93, 3.55, 32.58], [-5.82, 5.55, 32.58], [-5.82, 5.6, 29.91], [-3.93, 3.51, 29.94], [-7.64, 3.6, 27.34], [-5.82, 5.56, 27.33], [-0.14, 3.54, 43.29], [-2.04, 5.54, 43.5], [-2.04, 5.55, 40.78], [-0.15, 3.54, 40.68], [-0.15, 3.55, 38.0], [-2.04, 5.55, 38.0], [-2.04, 5.55, 35.29], [-0.15, 3.55, 35.29], [-0.15, 3.55, 32.58], [-2.04, 5.55, 32.58], [-2.06, 5.56, 29.87], [-0.15, 3.5, 29.84], [-3.99, 3.59, 27.36], [-2.08, 5.57, 27.26], [-15.29, 3.54, 43.29], [-17.18, 5.54, 43.5], [-17.18, 5.55, 40.78], [-15.29, 3.54, 40.68], [-15.29, 3.55, 38.0], [-17.18, 5.55, 38.0], [-17.18, 5.55, 35.29], [-15.29, 3.55, 35.29], [-15.29, 3.55, 32.58], [-17.18, 5.55, 32.58], [-17.19, 5.53, 29.83], [-15.29, 3.49, 29.81], [-0.24, 3.62, 27.15], [-17.21, 5.56, 27.19]], "largest_force_eV_per_A": 0.055}, "notes_on_the_results": {"warnings": ["The comparison with measurements had no search of the whole zone, and took every spin–orbit shift from r²SCAN, so it doesn't test how the edges of PbBr₂ are found here."]}, "run_times": ["structure search with the learned potential PET-MAD and D3 (236 atoms): 322 s on 16 vCPUs (AMD EPYC).", "r²SCAN+rVV10 potentials and edges of a bulk crystal in our DFT code, 2 runs (2 to 12 atoms): 5 s each on 16 vCPUs (AMD EPYC).", "HSE06 band edges of a bulk crystal in our DFT code, 2 runs (2 to 12 atoms): 6 to 11 s each on 16 vCPUs (AMD EPYC).", "r²SCAN+rVV10 relaxation of a slab in our DFT code, 3 runs (96 to 236 atoms): 52 to 390 s each on 16 vCPUs (Intel Xeon).", "r²SCAN+rVV10 single point of a slab in our DFT code (236 atoms): 277 s on 60 vCPUs (Intel Xeon).", "r²SCAN+rVV10 single point of a slab in our DFT code, 2 runs (96 to 140 atoms): 97 to 168 s each on 16 vCPUs (Intel Xeon).", "HSE06 band edges of PbBr₂, at listed points and over the zone, in our DFT code (12 atoms): 16 s on 16 vCPUs (AMD EPYC).", "HSE06 band edges of PbBr₂ over the zone, without and with spin–orbit coupling, each started from r²SCAN, in our DFT code (12 atoms): 86 s on 16 vCPUs (Intel Xeon).", "HSE06 band edges of MgSe, at listed points and over the zone, in our DFT code (2 atoms): 5 s on 16 vCPUs (AMD EPYC)."]}